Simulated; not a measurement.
{"formula": "FrCuMgSe2", "space_group": "Cmme", "property": "Bader charges", "method": {"name": "r²SCAN+rVV10, with Bader's analysis of the density", "program": "our DFT code", "known_error": "In our tests on over 100 crystals, our DFT code's and VASP's mean charges of an element differed by 0.01 e in the median, and by about 0.3 e at most, in perchlorates, where our DFT code's match a calculation with all the electrons."}, "notes": ["A Bader charge is not an oxidation state: in a salt it's usually smaller, and in an alloy it also counts how the atoms share the space.", "Our own script averages the atoms' charges, and gives any maximum of the density on a bond between two like atoms of a non-metal or metalloid to those atoms.", "The values leave out spin–orbit coupling.", "The remaining notes are on the crystal's structure and ground state.", "Nearly all the compounds of Fr from which the hull is built are copies of like elements' compounds, so a missing competing phase is likelier than usual.", "r²SCAN+rVV10 puts Cu's and Ag's filled d levels too high, so such a compound's gap is typically 0.6 to 1.1 eV too narrow, and can close."], "values": {"mean_charges_e": {"Fr": 0.8, "Cu": 0.25, "Mg": 1.64, "Se": -1.35}, "mean_basin_volumes_Å3": {"Fr": 40.9, "Cu": 19.6, "Mg": 6.5, "Se": 38.6}}, "structure": {"cell": {"a": 6.433, "b": 14.713, "c": 6.098}, "sites": [["Fr", "4g", 0, 0.25, 0.2301], ["Cu", "4c", 0, 0, 0], ["Mg", "4b", 0.25, 0, 0.5], ["Se", "8m", 0, 0.1027, 0.723]], "relaxed_in": "r²SCAN+rVV10", "starting_structure": "a guess, made by putting other elements into another crystal's structure, with its cell estimated from like compounds, by learned potentials and a fit to DFT's volumes"}, "ground_state": {"method": "r²SCAN+rVV10", "program": "our DFT code", "energy_above_hull_meV_per_atom": 1, "magnetic_order": "none"}, "run_times": {"this_property": ["Our DFT code, r²SCAN+rVV10 single point with Bader charges (10 atoms, 144 k-points): 58 s on 4 vCPUs (Intel Xeon)."]}}